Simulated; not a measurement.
{"material": "Fd-3m Pd₁₃Te₃(100) on F-43m YNiBi(100)", "family": "metals on semiconductors and insulators", "design": {"substrate": "YNiBi", "film": "Pd13Te3", "fit": 1}, "method": "One abrupt interface between two stoichiometric slabs in vacuum, at 0 K, with the film strained to the substrate. Indices are on the axes of each space group's standard setting. Each crystal was relaxed beforehand in r²SCAN+rVV10 in VASP. The learned potential PET-MAD ranked its faces and endings, and with D3 chose the arrangement, and but for magnetic metals and some other magnets set the film's thinning and inner displacements and each slab's far face, which DFT holds as they are. r²SCAN+rVV10 in our DFT code (PAW, 480 eV, dipole correction) relaxed up to 6 Å on each side of the interface, and the same atoms of each slab alone, for up to three pairs of endings. The values are those of the pair with the highest work of separation less the cost of its two cuts, which is the potential's less what the bare slabs gain in DFT. Band edges are those of the unstrained bulk crystals in HSE06, plus any spin–orbit shift from r²SCAN in VASP, lined up by the atoms' potentials in each slab's middle, and followed to the interface along any field there.", "check_against_measurements": {"summary": "The barriers were compared with published measurements on 249 pairs, whatever face was measured and with a pair's two barriers related by its measured gap, and were 0.45 eV off for electrons and 0.53 for holes (root mean square), with the largest misses on wide gaps. Their differences between two substrates under one metal beat predicting none, though for electrons only narrowly without the gaps of over 5 eV, but those between two metals on one substrate didn't: they were 0.44 eV off against 0.38, though 70% of those measured at 0.2 eV or more had the right sign. The works were compared with those of 62 pairs, mostly from liquid drops on ceramics or glass and then raised by 28% (the median by which the solid metals' calculated surface energies exceed their liquids' measured surface tensions), and were 0.76 J/m² too high on average, most of all on nitrides, SiC and diamond, and their differences were worse than predicting none (1.04 against 0.54 J/m²). The dipole is unchecked. Where two metals' barriers were calculated to differ by 0.65 eV or more, the measured difference was typically a third of that, so a ranking of metals is the calculation's, and may not hold in real contacts. The 25 electron barriers that were calculated at 0.6 eV or less, with 1.5 eV or more for holes, were 0.5 eV too low on average. About a fifth of the library was added after this comparison: most of its magnets, ordered alloys and semimetals, every crystal of over 24 atoms, and those with Pr, Nd or a noble gas. Eleven electron barriers with those metals, seven of them Cr's, were then 0.77 eV off, or 0.43 without Cr on BN, which was 2.2 eV too low. Three more were stopped unfinished.", "properties": {"electron barrier": {"bar": "missed, with an error in a change of substrate of 0.63 eV, against a bar of 0.40 and 1.31 for predicting no change", "least_change_taken_as_resolved": "0.65 eV"}, "hole barrier": {"bar": "missed, with an error in a change of substrate of 0.80 eV, against a bar of 0.40 and 1.71 for predicting no change", "least_change_taken_as_resolved": "0.8 eV"}}, "failed": {"a barrier's change between two metals on one substrate": "an error of 0.44 eV, against a bar of 0.40 and 0.38 for predicting no change", "work of separation": "an error in a change of 1.04 J/m², against a bar of 0.45 and 0.54 for predicting no change"}}, "known_limit": "Against measurements of liquid metals on crystals with a gap, this method's works of separation did worse than predicting no change. They are those of ideal, clean faces, and can be many times the measured ones, above all on diamond, SiC and nitrides. Our DFT code often warns that a k-mesh, which is shifted off Γ, lacks the crystal's symmetry. For 107 bulk crystals with that warning, the HSE06 gaps were within 0.1 eV of VASP's. Its effect on the slabs is untested.", "warnings": ["Spin–orbit coupling may close or invert YNiBi's gap, which these edges don't allow for, so they may be out by a few tenths of an eV.", "Only those faces of Pd₁₃Te₃ that have small cells were tried, so it may have one of lower energy.", "Nothing tests how far the two crystals would react in time, or whether this interface could be grown. Other faces, endings or oxygen contents can give very different values."], "caution": "Some of these results are doubtful; see the notes after them.", "substrate": {"formula": "YNiBi", "space_group": "F-43m", "lattice_lengths_A": [6.427, 6.427, 6.427], "face": "(100)", "cells_in_the_ending": 2, "outer_planes_before_relaxing": "Ni, Y₂Bi₂ at 1.6 Å", "on_the_relaxed_bare_face": "each element's outermost atom lies at a depth of 0.0 Å for Ni, 1.0 Å for Bi and 1.2 Å for Y", "hse06_gap_eV": 0.22, "r2scan_rvv10_gap_without_spin_orbit_coupling_eV": 0.3, "spin_orbit_coupling_included": true, "bare_ionisation_energy_eV": 3.67, "bare_electron_affinity_eV": 3.45}, "film": {"formula": "Pd13Te3", "space_group": "Fd-3m", "lattice_lengths_A": [12.745, 12.745, 12.745], "face": "(100)", "cells_in_the_ending": 1, "outer_planes_before_relaxing": "Pd₃Te, Pd₆Te at 1.7 Å, Pd at 1.9 Å (the cut goes through a plane of Pd₆Te₂, and leaves it partly filled, with Pd₃Te)", "on_the_relaxed_bare_face": "each element's outermost atom lies at a depth of 0.0 Å for Te and 0.1 Å for Pd", "note": "The lattice lengths are the unstrained crystal's, and the bare levels the strained film's.", "bare_work_function_eV": 4.75}, "fit": "1 cell of Pd₁₃Te₃(100) on 4 of YNiBi(100), with [011] along [01-1], in 82.6 Å² and 148 atoms; the film is strained by +0.9% and +0.9% in the plane and −1.4% along its normal", "values": {"electron_barrier_eV": 0.2, "hole_barrier_eV": 0.02, "work_of_separation_J_per_m2": 2.51, "shortest_distance_across_A": 2.51, "interface_dipole_eV": 1.09}, "standard_errors": {"work_of_separation_J_per_m2": 0.04, "electron_barrier_eV": 0.03, "hole_barrier_eV": 0.03, "interface_dipole_eV": 0.03, "shortest_distance_across_A": 0.03}, "definitions": {"electron_barrier_eV": "The substrate's conduction edge less the Fermi level.", "hole_barrier_eV": "The Fermi level less the substrate's valence edge.", "work_of_separation_J_per_m2": "The energy to part the interface into two relaxed slabs, with the film still strained.", "shortest_distance_across_A": "The shortest distance between an atom of the substrate and one of the film.", "interface_dipole_eV": "How far joining raises the film's levels against the substrate's, from where a common vacuum level puts them.", "standard_errors": "Rough allowances for tied endings, a field in a slab, charge in r²SCAN's bands or a semimetal's gap on the k-mesh. They aren't statistical, and leave out the method's own error."}, "search": ["the learned potential PET-MAD, with D3's dispersion, relaxed 48 placings of 3 pairs of endings, and has a work of separation of 2.58 J/m² for this one", "YNiBi(100) is made neutral by a partly filled outer plane, and ends, before relaxing and in 2 cells of its face, in Ni, Y₂Bi₂ at 1.6 Å", "Pd₁₃Te₃ ends, before relaxing and in one cell of its face, in Pd₃Te, Pd₆Te at 1.7 Å, Pd at 1.9 Å (the cut goes through a plane of Pd₆Te₂, and leaves it partly filled, with Pd₃Te)"], "other_endings": ["in the same DFT with Pd₁₃Te₃ ending in Pd₃Te, Pd₆Te at 1.6 Å, Pd at 1.8 Å (the cut goes through a plane of Pd₆Te₂, and leaves it partly filled, with Pd₃Te), which ranks 0.01 J/m² behind: electron barrier 0.14 eV, hole barrier 0.08 eV, dipole +1.13 eV and work of separation 2.49 J/m², with a bare work function of 4.72 eV for Pd₁₃Te₃ and Pd–Ni nearest across (its joined cell's furthest atom, of Te, moved 0.77 Å)", "in the same DFT with Pd₁₃Te₃ ending in Pd₆Te, Pd at 0.3 Å, Pd₆Te₂ at 1.8 Å, which ranks 0.10 J/m² behind: electron barrier 0.24 eV, hole barrier −0.02 eV, dipole +1.03 eV and work of separation 2.43 J/m², with a bare work function of 4.72 eV for Pd₁₃Te₃ and Pd–Y nearest across (its joined cell's furthest atom, of Te, moved 0.35 Å; less sure, for charge in r²SCAN's own bands and a negative barrier)", "another pair of endings ties with the first, in this ranking or in the potential's alone, so its values could have come first"], "bonding": "shortest distance across 2.51 Å (Te–Ni, the film's atom first); contacts within 1.17 times their covalent radii and 0.7 Å of both atoms' shortest: Te–Ni 2.4 per nm² at 2.51–2.71 Å, Pd–Ni 10.9 per nm² at 2.59–2.87 Å, Pd–Bi 10.9 per nm² at 2.74–3.13 Å, Pd–Y 14.5 per nm² at 2.75–3.38 Å, Te–Y 1.2 per nm² at 3.16 Å, Te–Bi 1.2 per nm² at 3.27 Å", "structure": {"cell_A": [[0.0, 9.09, 0.0], [-9.09, 0.0, 0.0], [0.0, 0.0, 48.0]], "symbols": "Ni Y Bi Y Bi Ni Ni Y Bi Y Bi Ni Ni Y Bi Y Bi Ni Ni Y Bi Y Bi Ni Ni Y Bi Y Bi Ni Ni Y Bi Y Bi Ni Ni Y Bi Y Bi Ni Ni Y Bi Y Bi Ni Ni Y Bi Y Bi Ni Ni Y Bi Y Bi Ni Ni Y Bi Y Bi Ni Ni Y Bi Y Bi Ni Ni Y Bi Y Bi Ni Ni Y Bi Y Bi Ni Pd Pd Te Pd Pd Pd Pd Pd Pd Pd Te Pd Pd Pd Pd Pd Te Te Pd Pd Pd Pd Pd Pd Pd Pd Te Pd Pd Pd Pd Pd Te Te Pd Pd Pd Pd Pd Pd Pd Pd Te Pd Pd Pd Pd Pd Te Te Pd Pd Pd Pd Pd Pd Pd Pd Te Pd Pd Pd Te Pd", "substrate_atoms": 84, "positions_from_the_learned_potential_A": [[-2.27, 4.55, 6.77], [-4.57, 4.55, 8.0], [-2.27, 2.24, 7.85], [-9.07, 4.55, 8.0], [-6.82, 2.32, 7.85], [-9.09, 6.82, 9.54], [-9.09, 2.28, 9.54], [-2.27, 6.82, 11.12], [-0.0, 4.55, 11.16], [-2.27, 2.28, 11.13], [-0.0, 0.0, 11.16], [-2.27, 4.54, 12.75], [-6.82, 4.54, 12.75], [-4.54, 4.54, 14.35], [-2.27, 2.27, 14.35], [0.0, 4.54, 14.35], [-6.82, 2.27, 14.35], [0.0, 6.82, 15.96], [0.0, 2.27, 15.96], [-2.27, 6.82, 17.57], [0.0, 4.54, 17.57], [-2.27, 2.27, 17.57], [0.0, 0.0, 17.57], [-2.27, 4.54, 19.18], [-6.82, 4.54, 19.18], [-4.54, 4.54, 20.78], [-2.27, 2.27, 20.78], [0.0, 4.54, 20.78], [-6.82, 2.27, 20.78], [0.0, 6.82, 22.39], [0.0, 2.27, 22.39], [-2.27, 6.81, 23.97], [-9.09, 4.56, 24.03], [-2.27, 2.27, 23.91], [-9.08, 9.08, 24.02], [-2.28, 4.6, 25.58], [-6.82, 4.58, 25.61], [-0.1, 0.12, 27.34], [-2.36, 2.25, 26.94], [-0.03, 4.46, 27.33], [-6.84, 2.31, 27.14], [-8.7, 2.23, 29.23], [-6.82, 0.01, 6.77], [-0.02, 0.01, 8.0], [-6.82, 6.78, 7.85], [-4.52, 0.01, 8.0], [-2.27, 6.87, 7.85], [-4.54, 2.28, 9.54], [-4.54, 6.82, 9.54], [-6.82, 2.27, 11.12], [-4.55, 0.0, 11.16], [-6.82, 6.82, 11.13], [-4.55, 4.55, 11.16], [-6.82, 0.0, 12.75], [-2.27, 0.0, 12.75], [0.0, 0.0, 14.35], [-6.82, 6.82, 14.35], [-4.54, 0.0, 14.35], [-2.27, 6.82, 14.35], [-4.54, 2.27, 15.96], [-4.54, 6.82, 15.96], [-6.82, 2.27, 17.57], [-4.54, 0.0, 17.57], [-6.82, 6.82, 17.57], [-4.54, 4.54, 17.57], [-6.82, 0.0, 19.18], [-2.27, 0.0, 19.18], [0.0, 0.0, 20.78], [-6.82, 6.82, 20.78], [-4.54, 0.0, 20.78], [-2.27, 6.82, 20.78], [-4.54, 2.27, 22.39], [-4.54, 6.82, 22.39], [-6.82, 2.27, 23.99], [-4.56, 9.08, 24.01], [-6.82, 6.83, 24.0], [-4.55, 4.55, 24.02], [-6.83, 9.09, 25.66], [-2.27, 9.05, 25.5], [-4.53, 4.57, 27.33], [-6.76, 6.84, 27.23], [-4.46, 0.02, 27.28], [-2.26, 6.83, 27.2], [-4.49, 6.88, 28.72], [-8.74, 2.36, 41.09], [-6.71, 4.3, 40.99], [-2.11, 9.08, 41.23], [-5.14, 6.81, 40.62], [-2.31, 6.81, 39.92], [-2.09, 2.26, 39.71], [-9.0, 9.08, 39.81], [-4.26, 4.46, 39.67], [-4.24, 0.13, 39.73], [-0.11, 4.65, 39.76], [-7.72, 6.74, 40.47], [-6.56, 1.94, 39.53], [-6.61, 8.4, 38.67], [-6.63, 5.26, 38.49], [-9.02, 6.87, 38.12], [-4.32, 6.84, 38.07], [-4.32, 2.33, 38.27], [-8.87, 2.38, 38.34], [-2.15, 4.74, 38.06], [-2.08, 8.95, 38.04], [-2.07, 2.31, 36.79], [-6.64, 2.35, 36.62], [-8.75, 4.49, 36.7], [-4.58, 0.17, 36.72], [-4.57, 4.46, 36.68], [-8.71, 0.21, 36.76], [-2.11, 6.86, 36.62], [-6.66, 6.9, 36.42], [-4.19, 6.88, 35.23], [-0.03, 6.88, 35.23], [-2.11, 0.06, 35.1], [-2.11, 4.61, 35.1], [-6.65, 4.61, 35.1], [-6.65, 0.06, 35.1], [-0.03, 2.33, 34.97], [-4.19, 2.33, 34.97], [-6.67, 2.32, 33.64], [-6.69, 6.91, 33.49], [-4.43, 4.71, 33.64], [-8.85, 9.05, 33.55], [-8.75, 4.69, 33.54], [-4.52, 9.05, 33.54], [-2.13, 2.26, 33.58], [-2.1, 6.94, 33.39], [-2.07, 4.49, 32.25], [-2.2, 0.22, 32.06], [-4.26, 2.34, 31.89], [-0.04, 2.31, 31.92], [-8.98, 6.83, 31.91], [-4.37, 6.84, 31.95], [-6.7, 0.1, 31.87], [-6.45, 4.58, 31.94], [-6.56, 6.78, 30.28], [-2.26, 7.18, 30.18], [-4.42, 8.94, 30.4], [-8.63, 4.67, 30.42], [-9.07, 9.0, 30.49], [-4.23, 4.77, 30.31], [-6.73, 2.38, 30.75], [-2.16, 1.1, 29.47], [-4.69, 2.28, 29.07], [-6.79, 0.17, 29.02], [-1.86, 3.65, 29.83], [-8.99, 6.85, 28.79]], "relaxed_positions_A": [[-2.27, 4.55, 6.77], [-4.57, 4.55, 8.0], [-2.27, 2.24, 7.85], [-9.07, 4.55, 8.0], [-6.82, 2.32, 7.85], [-9.09, 6.82, 9.54], [-9.09, 2.28, 9.54], [-2.27, 6.82, 11.12], [-0.0, 4.55, 11.16], [-2.27, 2.28, 11.13], [-0.0, 0.0, 11.16], [-2.27, 4.54, 12.75], [-6.82, 4.54, 12.75], [-4.54, 4.54, 14.35], [-2.27, 2.27, 14.35], [0.0, 4.54, 14.35], [-6.82, 2.27, 14.35], [0.0, 6.82, 15.96], [0.0, 2.27, 15.96], [-2.27, 6.82, 17.57], [0.0, 4.54, 17.57], [-2.27, 2.27, 17.57], [0.0, 0.0, 17.57], [-2.27, 4.54, 19.18], [-6.82, 4.54, 19.18], [-4.54, 4.54, 20.78], [-2.27, 2.27, 20.78], [0.0, 4.54, 20.78], [-6.82, 2.27, 20.78], [0.0, 6.82, 22.39], [0.0, 2.27, 22.39], [-2.28, 6.81, 23.98], [-9.09, 4.55, 24.03], [-2.27, 2.27, 23.9], [-9.09, 9.08, 24.03], [-2.28, 4.58, 25.6], [-6.82, 4.57, 25.62], [-0.08, 0.11, 27.36], [-2.37, 2.24, 26.94], [-0.02, 4.49, 27.33], [-6.86, 2.3, 27.16], [-8.71, 2.24, 29.21], [-6.82, 0.01, 6.77], [-0.02, 0.01, 8.0], [-6.82, 6.78, 7.85], [-4.52, 0.01, 8.0], [-2.27, 6.87, 7.85], [-4.54, 2.28, 9.54], [-4.54, 6.82, 9.54], [-6.82, 2.27, 11.12], [-4.55, 0.0, 11.16], [-6.82, 6.82, 11.13], [-4.55, 4.55, 11.16], [-6.82, 0.0, 12.75], [-2.27, 0.0, 12.75], [0.0, 0.0, 14.35], [-6.82, 6.82, 14.35], [-4.54, 0.0, 14.35], [-2.27, 6.82, 14.35], [-4.54, 2.27, 15.96], [-4.54, 6.82, 15.96], [-6.82, 2.27, 17.57], [-4.54, 0.0, 17.57], [-6.82, 6.82, 17.57], [-4.54, 4.54, 17.57], [-6.82, 0.0, 19.18], [-2.27, 0.0, 19.18], [0.0, 0.0, 20.78], [-6.82, 6.82, 20.78], [-4.54, 0.0, 20.78], [-2.27, 6.82, 20.78], [-4.54, 2.27, 22.39], [-4.54, 6.82, 22.39], [-6.82, 2.27, 23.99], [-4.55, 9.08, 24.01], [-6.82, 6.82, 24.0], [-4.55, 4.55, 24.04], [-6.83, 9.1, 25.64], [-2.28, 9.05, 25.54], [-4.53, 4.57, 27.36], [-6.75, 6.83, 27.22], [-4.5, 0.01, 27.3], [-2.27, 6.83, 27.22], [-4.49, 6.88, 28.75], [-8.73, 2.37, 41.1], [-6.7, 4.31, 41.0], [-2.11, 9.09, 41.24], [-5.13, 6.82, 40.62], [-2.3, 6.82, 39.93], [-2.08, 2.27, 39.71], [-8.99, 9.09, 39.81], [-4.25, 4.47, 39.67], [-4.23, 0.14, 39.73], [-0.1, 4.66, 39.76], [-7.72, 6.75, 40.47], [-6.55, 1.96, 39.53], [-6.6, 8.41, 38.67], [-6.62, 5.27, 38.5], [-9.01, 6.88, 38.13], [-4.31, 6.85, 38.07], [-4.31, 2.34, 38.27], [-8.86, 2.39, 38.34], [-2.14, 4.75, 38.06], [-2.07, 8.96, 38.05], [-2.06, 2.32, 36.79], [-6.63, 2.36, 36.63], [-8.75, 4.5, 36.71], [-4.57, 0.18, 36.73], [-4.56, 4.47, 36.69], [-8.7, 0.22, 36.76], [-2.11, 6.87, 36.63], [-6.65, 6.91, 36.42], [-4.18, 6.89, 35.24], [-0.02, 6.89, 35.24], [-2.1, 0.07, 35.1], [-2.1, 4.62, 35.1], [-6.65, 4.62, 35.1], [-6.65, 0.07, 35.1], [-0.02, 2.35, 34.97], [-4.18, 2.35, 34.97], [-6.66, 2.32, 33.69], [-6.74, 6.93, 33.47], [-4.41, 4.74, 33.64], [-8.84, 9.04, 33.55], [-8.73, 4.73, 33.54], [-4.52, 9.03, 33.53], [-2.11, 2.28, 33.61], [-2.11, 6.95, 33.37], [-2.05, 4.49, 32.25], [-2.2, 0.26, 32.07], [-4.25, 2.35, 31.9], [-0.05, 2.33, 31.92], [-9.01, 6.83, 31.86], [-4.38, 6.84, 31.93], [-6.71, 0.14, 31.86], [-6.44, 4.54, 31.99], [-6.54, 6.72, 30.33], [-2.27, 7.15, 30.23], [-4.4, 8.97, 30.42], [-8.57, 4.65, 30.39], [-9.1, 9.05, 30.52], [-4.21, 4.73, 30.34], [-6.72, 2.39, 30.73], [-2.16, 1.15, 29.47], [-4.71, 2.29, 29.04], [-6.81, 0.09, 29.06], [-1.82, 3.71, 29.81], [-9.0, 6.87, 28.8]], "largest_force_eV_per_A": 0.019}, "notes_on_the_results": {"warnings": ["YNiBi's bare levels, and so the dipole, are those of its partly filled plane, and may be far from a real surface's. So may the line-up, where the crystals hardly bond.", "The joined cell has rearranged, moving an atom of Pd in Pd₁₃Te₃ by 1.4 Å, and another search could end elsewhere.", "Alone, the slab of Pd₁₃Te₃ has rearranged, moving an atom of Te by 1.2 Å. Its bare levels are that slab's, and the work is measured against it."]}, "run_times": ["structure search with the learned potential PET-MAD and D3 (148 atoms): 294 s on 16 vCPUs (Intel Xeon).", "r²SCAN+rVV10 potentials and edges of a bulk crystal in our DFT code (3 atoms): 10 s on 16 vCPUs (AMD EPYC).", "HSE06 band edges of a bulk crystal in our DFT code (3 atoms): 12 s on 16 vCPUs (AMD EPYC).", "r²SCAN+rVV10 relaxation of a slab in our DFT code, 7 runs (64 to 148 atoms): 110 to 1,041 s each on 16 vCPUs (AMD EPYC, Intel Xeon).", "r²SCAN+rVV10 single point of a slab in our DFT code, 3 runs (148 atoms): 262 to 500 s each on 60 vCPUs (AMD EPYC, Intel Xeon).", "r²SCAN+rVV10 single point of a slab in our DFT code, 4 runs (64 to 84 atoms): 153 to 386 s each on 16 vCPUs (Intel Xeon)."]}